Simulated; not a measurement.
{"property": "ideal tensile strength", "host": "GeTe", "host_structure": "polar rhombohedral", "load": "tension along [1 0 -1 -1]", "series": ["Ideal strengths of polar rhombohedral GeTe", "The ideal strength of polar rhombohedral crystals in tension along [1 0 -1 -1]"], "definition": "The crystal is stretched along [1 0 -1 -1], which is z, with its atoms and the other five stresses relaxed. The x axis is along [-1 2 -1 0]. The ideal strength is the first peak of the true stress against the engineering strain, along a path that keeps the cell's periodicity and the symmetry that the load leaves. It is an upper bound for a crystal with no defects, and real ones usually fail far below it.", "method": "r²SCAN, PBEsol and RPBE each relaxed the crystal and followed its own path, in VASP 6.6.1 (a patched build), in a cell of 2 atoms with 5,832 k-points and Gaussian smearing of 0.1 eV. All values are from plane waves to 600 eV and the PAW datasets Ge_d_GW and Te (but Te_GW in HSE06). Stresses were corrected for the basis's Pulay stress. An optimiser of ours relaxed whatever the load's symmetry leaves free, until what was left should change the stress by about 1% or 0.02 GPa, though a point, even the peak, can be some 6% high where the crystal is about to give way. The highest point was then nudged, within that symmetry, and relaxed again more tightly. A fall of under 2% or 0.03 GPa isn't counted as a peak. The peak is the highest calculated point, so its strain can be off by half a step, and its stress can be about 2% low. HSE06 is a single point at r²SCAN's peak, on 125 k-points. Its stress is the slope of its energy along that path, with r²SCAN's change to the finer mesh added, so it only estimates its own peak. The runs had no spin, and at the highest stress a start from parallel moments found no lower state. r²SCAN's path was tested near its highest stress, and further back if it was unstable there. The test took the phonons by finite displacements (Phonopy), at the 16 wavevectors of a supercell of 32 atoms with 36 k-points, and long waves in every direction from the elastic constants under that stress. It misses instabilities at other wavevectors, and any that has healed by that strain. Wavevectors are in the conventional cell's reciprocal vectors. Gaps are those on the k-mesh. There is no spin–orbit coupling, zero-point motion or temperature.", "known_errors": "On the cases calculated so far, the main method missed its check against published measurements, most of them taken from abstracts or at second hand: the limit in tension should be at least the strength of the best whiskers, nanowires and sheets, and was 2.4 times that at the median of 31 axes. But it was over 10% below in 5, mostly fcc metals along [1 1 0], whose measurements are themselves doubtful. Over all, the order was right in 84% of the pairs whose measurements differ by over 30%. In a sample of cases, a finer k-mesh with less smearing moved most peaks by under 1%, but several metals' by up to 7%. Where a curve pauses, the mesh can also decide whether that pause counts as the first peak, and so change the value severalfold. Single points in a second code, our DFT code, on the same structures gave most peak stresses within 2%, and all over 1 GPa within 6%. Where PBEsol's peak was estimated in the same way as HSE06's, as a test, it missed that functional's own by 1% at the median, but by over 10% in a few cases.", "doubts": ["Some of these results are doubtful; see the notes after them."], "peak_stress_GPa": {"r2SCAN": 1.56, "PBEsol": 3.44, "RPBE": 0.87, "HSE06": 1.88}, "agreement": "The methods span 2.57 GPa, or 133% of their mean size.", "strain_at_the_peak_percent": {"r2SCAN": 8.8, "PBEsol": 12.5, "RPBE": 7.5}, "how_the_path_ends": {"r2SCAN, PBEsol and RPBE": "The stress passes through a smooth peak."}, "earlier_instability": "In r²SCAN no tested phonon or long wave is clearly unstable at a strain of 8.8%, where the stress is 100% of its highest.", "peak_stress_over_modulus_under_this_load_r2SCAN": 0.041, "unstrained_crystal": {"space_group": "R3m (160)", "conventional_cell_to_which_the_indices_refer": {"r2SCAN": {"a_ang": 4.19, "c_ang": 11.051, "gamma": 120.0}, "PBEsol": {"a_ang": 4.164, "c_ang": 10.444, "gamma": 120.0}, "RPBE": {"a_ang": 4.261, "c_ang": 11.35, "gamma": 120.0}}, "modulus_under_this_load_from_the_elastic_constants_r2SCAN_GPa": 38, "the_same_from_a_parabola_through_the_path's_first_three_points_r2SCAN_GPa": 38, "structure_r2SCAN": {"cell_ang": [[0.0, 4.044, -1.751], [2.095, 1.011, -3.743], [-2.095, 1.011, -3.743]], "atoms_ang": ["Ge 0.000 1.407 -2.143", "Te 0.000 4.659 -7.094"]}}, "path_r2SCAN": {"columns": ["strain_percent", "stress_GPa", "energy_meV_per_atom", "volume_change_percent", "strain_along_x_percent", "strain_along_y_percent", "the_Ge–Te_bond_that_stretches_most_ang", "gap_eV"], "rows": ["0.0 | 0.0 | 0.0 | 0.0 | 0.0 | 0.0 | 3.297 | 0.59", "1.0 | 0.36 | 0.4 | 0.8 | 0.0 | -0.2 | 3.34 | 0.58", "2.5 | 0.83 | 1.9 | 2.0 | 0.0 | -0.5 | 3.404 | 0.53", "5.0 | 1.27 | 6.5 | 4.0 | -0.1 | -0.8 | 3.511 | 0.45", "5.6 | 1.35 | 8.0 | 4.5 | -0.2 | -0.8 | 3.534 | 0.42", "6.2 | 1.41 | 9.5 | 5.0 | -0.3 | -0.9 | 3.559 | 0.39", "6.9 | 1.47 | 11.1 | 5.5 | -0.3 | -0.9 | 3.584 | 0.36", "7.5 | 1.49 | 12.7 | 6.1 | -0.4 | -1.0 | 3.608 | 0.33", "8.8 | 1.56 | 16.0 | 7.0 | -0.5 | -1.1 | 3.658 | 0.28", "10.0 | 1.52 | 19.3 | 8.0 | -0.6 | -1.2 | 3.707 | 0.24", "12.5 | 1.48 | 25.8 | 9.8 | -1.0 | -1.3 | 3.8 | 0.16"]}, "tests_of_stability_r2SCAN": {"columns": ["strain_percent", "lowest_phonon", "stiffness_of_the_softest_long_wave_GPa"], "rows": ["8.8 | 0.88 THz at q = (0, 0.25, -1) | 1.0"]}, "path_PBEsol_strain_percent_and_stress_GPa": "0.0 0.0; 1.0 0.68; 2.5 1.54; 5.0 2.56; 7.5 3.15; 10.0 3.42; 12.5 3.44; 15.0 3.34", "path_RPBE_strain_percent_and_stress_GPa": "0.0 0.0; 1.0 0.22; 2.5 0.52; 5.0 0.76; 6.2 0.83; 7.5 0.87; 8.8 0.85; 10.0 0.81", "at_the_highest_stress_r2SCAN": {"space_group": "Cm (8)", "stresses_xx_yy_zz_yz_xz_xy_GPa_tension_positive": [0.01, -0.01, 1.56, 0.01, 0.0, 0.0], "bonds_in_the_cell_with_their_lengths_unstrained_and_here_ang": ["1 Ge–Te: 3.30 to 3.66", "2 Ge–Te: 3.30 to 3.45", "2 Ge–Te: 2.82 to 2.81", "1 Ge–Te: 2.82 to 2.79"], "structure": {"cell_ang": [[0.0, 3.998, -2.21], [2.085, 1.0, -4.147], [-2.085, 1.0, -4.147]], "atoms_ang": ["Ge 0.000 1.394 -2.361", "Te 0.000 4.603 -8.143"]}}, "gaps_there_on_HSE06's_mesh_eV": {"HSE06": 0.62, "r2SCAN": 0.44}, "notes_on_the_results": {"doubts": ["HSE06's estimate is rough, since on its coarser k-mesh the same estimate of r²SCAN's own stress is 18% off.", "The functionals peak at very different strains, so they may not fail in the same way."]}, "run_times": ["r²SCAN relaxation of the crystal, in VASP (2 atoms): 570 s on 16 vCPUs (AMD EPYC).", "r²SCAN relaxations along the path, in VASP, 4 runs (2 atoms): 834 to 1,360 s each on 16 vCPUs (AMD EPYC, Intel Xeon).", "r²SCAN single point at the peak, and a trial of moments, in VASP (2 atoms): 1,211 s on 16 vCPUs (AMD EPYC).", "HSE06 single point at the peak, in VASP (2 atoms): 206 s on 32 vCPUs (Intel Xeon).", "r²SCAN single point at the peak, in VASP (2 atoms): 17 s on 16 vCPUs (AMD EPYC).", "r²SCAN phonons and stiffness of the unstrained crystal, in VASP (32 atoms): 3,924 s on 32 vCPUs (AMD EPYC).", "r²SCAN phonons and stiffness of the strained crystal, in VASP (32 atoms): 5,705 s on 32 vCPUs (Intel Xeon).", "PBEsol relaxation of the crystal, in VASP (2 atoms): 159 s on 16 vCPUs (AMD EPYC).", "PBEsol relaxations along the path, in VASP (2 atoms): 1,282 s on 16 vCPUs (Intel Xeon).", "RPBE relaxation of the crystal, in VASP (2 atoms): 196 s on 16 vCPUs (AMD EPYC).", "RPBE relaxations along the path, in VASP (2 atoms): 1,259 s on 16 vCPUs (Intel Xeon)."]}